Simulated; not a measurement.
{"formula": "SiP2O7", "space_group": "P-1", "property": "effective masses", "method": {"name": "r²SCAN without spin–orbit coupling or phonons, as the bare bands' conductivity masses, averaged over each edge's carriers at 300 K", "program": "The DFT code and BoltzTraP2 26.3.1", "known_error": "We have no test on bands as narrow as its holes', whose masses depend strongly on the functional, and whose real carriers often hop as small polarons, while in our tests the electrons' masses of 12 semiconductors were 8% off HSE06's."}, "notes": ["A carrier's mass is the harmonic mean over directions.", "The distance to the next band is the least at one k-point, among the states within 0.1 eV of the edge.", "Coordinates of k are in the reciprocal axes of the conventional cell.", "The remaining notes are on the crystal's structure and ground state.", "The gap in r²SCAN is typically 20 to 30% too narrow, by our tests."], "structure": {"cell": {"a": 4.571, "b": 6.609, "c": 7.523, "alpha": 91.23, "beta": 93.47, "gamma": 104.04}, "sites": [["Si", "1a", 0, 0, 0], ["Si", "1h", 0.5, 0.5, 0.5], ["P", "2i", 0.0093, 0.6367, 0.26], ["P", "2i", 0.3906, 0.7569, 0.8114], ["O", "2i", 0.11, 0.8296, 0.1542], ["O", "2i", 0.1745, 0.3358, 0.5841], ["O", "2i", 0.1933, 0.9088, 0.8286], ["O", "2i", 0.2062, 0.535, 0.8732], ["O", "2i", 0.2821, 0.5547, 0.3141], ["O", "2i", 0.3283, 0.1929, 0.0639], ["O", "2i", 0.4467, 0.7241, 0.6169]], "relaxed_in": "r²SCAN", "starting_structure": "a guess, made by putting other elements into another crystal's structure, and relaxing or resizing it with learned potentials"}, "values": {"electron_mass_mₑ": 0.53, "electron_masses_by_direction_mₑ": {"at 26° from a": 0.51, "at 16° from [110]": 0.53, "at 20° from [01−1]": 0.54}, "electron_density_of_states_mass_mₑ": 0.52, "effective_density_of_conduction_states_at_300_K_per_cm3": 9.4e+18, "conduction_bottom_at": "Γ", "distance_to_the_next_conduction_band_eV": 1.94, "hole_mass_mₑ": 6.1, "hole_masses_by_direction_mₑ": {"at 4° from a": 2.5, "at 18° from [111]": 13, "at 7° from [01−1]": 43}, "hole_density_of_states_mass_mₑ": 8.8, "effective_density_of_valence_states_at_300_K_per_cm3": 6.5e+20, "valence_top_at": "zone-boundary point k = (0, 0.5, −0.5)", "distance_to_the_next_valence_band_eV": 0.02}, "ground_state": {"method": "r²SCAN", "program": "dft", "energy_above_hull_meV_per_atom": 0, "magnetic_order": "none"}, "run_times": {"this_property": ["r²SCAN single point with band energies, 5 runs (20 atoms, 48 k-points): from 9 s (bands at 264 k-points) to 18 s (bands at 127 k-points) on 16 vCPUs, summing to 65 s.", "r²SCAN single point with band energies (20 atoms, 48 k-points, bands at 1 k-point): 12 s on 4 vCPUs (AMD EPYC).", "BoltzTraP2, band interpolation and Boltzmann transport (20 atoms, 3 bands, 650 irreducible k-points): 10 s on 4 vCPUs (AMD EPYC).", "Together these used 19 vCPU-minutes."]}}